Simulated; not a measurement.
{"formula": "LaRh2Al10", "space_group": "Cmcm", "property": "Bader charges", "method": {"name": "r²SCAN, with Bader's analysis of the density", "program": "our DFT code", "known_error": "In our tests on over 100 crystals, our DFT code's and VASP's mean charges of an element differed by 0.01 e in the median, and by about 0.3 e at most, in perchlorates, where our DFT code's match a calculation with all the electrons."}, "notes": ["Sites are numbered by element in the order of the structure's list, and are given only where an element's atoms differ by 0.05 e or more.", "A Bader charge is not an oxidation state: in a salt it's usually smaller, and in an alloy it also counts how the atoms share the space.", "Our own script averages the atoms' charges, and gives any maximum of the density on a bond between two like atoms of a non-metal or metalloid to those atoms.", "Electrons between the atoms, as in an electride, count as an atom's unless the density has a maximum there."], "structure": {"cell": {"a": 9.057, "b": 10.328, "c": 9.167}, "sites": [["La", "4c", 0, 0.1234, 0.25], ["Rh", "8d", 0.25, 0.25, 0], ["Al", "8e", 0.2255, 0, 0], ["Al", "8f", 0, 0.1602, 0.6028], ["Al", "8f", 0, 0.3801, 0.053], ["Al", "8g", 0.146, 0.6272, 0.25], ["Al", "8g", 0.2307, 0.3681, 0.25]], "relaxed_in": "r²SCAN", "starting_structure": "a guess, made by putting other elements into another crystal's structure, and relaxing or resizing it with learned potentials"}, "values": {"mean_charges_e": {"La": 1.24, "Rh": -4.16, "Al": 0.71}, "charges_of_unlike_sites_e": {"Al1": 0.94, "Al2": 0.64, "Al3": 0.68, "Al4": 0.53, "Al5": 0.74}, "mean_basin_volumes_Å3": {"La": 21.2, "Rh": 32.4, "Al": 12.8}}, "ground_state": {"method": "r²SCAN", "program": "our DFT code", "energy_above_hull_meV_per_atom": 0, "magnetic_order": "none"}, "run_times": {"this_property": ["Our DFT code, r²SCAN single point with Bader charges (26 atoms, 240 k-points): 62 s on 16 vCPUs (AMD EPYC)."]}}